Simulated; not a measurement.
{"formula": "BaTa2O6", "space_group": "Pbam", "property": "effective masses", "method": {"name": "r²SCAN without spin–orbit coupling or phonons, as the bare bands' conductivity masses, averaged over each edge's carriers at 300 K", "program": "The DFT code and BoltzTraP2 26.3.1", "known_error": "In our tests against HSE06 with spin–orbit coupling, r²SCAN's mean masses were 8% off for the electrons of 12 semiconductors and 13% off for the holes of nine, which were mostly too light."}, "notes": ["A carrier's mass is the harmonic mean over directions.", "The distance to the next band is the least at one k-point, among the states within 0.1 eV of the edge.", "Coordinates of k are in the reciprocal axes of the conventional cell.", "The remaining notes are on the crystal's structure and ground state.", "In a wide-gap oxide of Ti, V, Nb, Ta, Mo or W, the gap in r²SCAN is typically 0 to 15% below the measured edge of absorption, by our tests."], "values": {"electron_mass_mₑ": 1.7, "electron_masses_by_direction_mₑ": {"along c": 0.9, "along b": 2.6, "along a": 3.9}, "electron_density_of_states_mass_mₑ": 2.5, "effective_density_of_conduction_states_at_300_K_per_cm3": 9.7e+19, "conduction_bottom_at": "Γ", "distance_to_the_next_conduction_band_eV": 0.09, "hole_mass_mₑ": 2.2, "hole_masses_by_direction_mₑ": {"along c": 1.1, "along b": 4.0, "along a": 6.7}, "hole_density_of_states_mass_mₑ": 2.8, "effective_density_of_valence_states_at_300_K_per_cm3": 1.2e+20, "valence_top_at": "zone-boundary point k = (0, 0, 0.5)", "distance_to_the_next_valence_band_eV": 0.0}, "structure": {"cell": {"a": 6.096, "b": 10.451, "c": 3.916}, "sites": [["Ba", "2a", 0, 0, 0], ["Ta", "4h", 0.0513, 0.3503, 0.5], ["O", "4g", 0.086, 0.3474, 0], ["O", "4h", 0.1186, 0.8026, 0.5], ["O", "4h", 0.196, 0.5359, 0.5]], "relaxed_in": "r²SCAN", "starting_structure": "a guess, made by putting other elements into another crystal's structure, and relaxing or resizing it with learned potentials"}, "ground_state": {"method": "r²SCAN", "program": "dft", "energy_above_hull_meV_per_atom": 0, "magnetic_order": "none"}, "run_times": {"this_property": ["r²SCAN single point with band energies, 6 runs (18 atoms, 40 k-points): from 6 s (bands at 65 k-points) to 30 s (bands at 320 k-points) on 16 vCPUs, summing to 89 s.", "BoltzTraP2, band interpolation and Boltzmann transport (18 atoms, 8 bands, 569 irreducible k-points): 20 s on 4 vCPUs (AMD EPYC).", "Together these used 25 vCPU-minutes."]}}